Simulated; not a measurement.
{"reaction": "Si(CH3)3(N(CH3)2) + OH → Si(CH3)3(N(CH2)(CH3)) + H2O", "what": "Abstraction in the gas: OH takes H from C.", "about": "One reaction of two uncharged molecules in the gas. The first is a precursor for atomic layer or chemical vapour deposition, a fragment of one or the product of its earlier exchanges, and the other a co-reactant, etchant, by-product or radical that it may meet. Such reactions run where doses overlap, and are only analogues of those on a surface. The reaction was listed by rule, so the same pair may react faster in another way, and its molecules may never have been made. Each is taken as a monomer, though some, such as BH3 and many of Al's, dimerise. Formulas show which atoms are joined, and no multiple bonds.", "method": {"program": "PySCF 2.15.1, in Gaussian basis sets with density fitting. Elements beyond Kr have scalar-relativistic core potentials, and lighter ones no relativity.", "search": "The learned potential OrbMol-v2 searched each molecule's shapes, conformers and spins. It sought the path from random guesses with the bonds half made, and by drawing the free molecules together, and followed each saddle down on both sides. Isomers of one complex are taken to interconvert freely.", "structures": "The lowest few forms of each molecule and the lowest path's saddles were relaxed in ωB97X-D3(BJ), in def2-TZVP with def2-SVP on C and H. So were that path's intermediates, and the reactants' complex and the deepest one where the potential binds them by over 34 kJ/mol, in one whole spin. That functional also gave the harmonic vibrations (by finite differences), the dipoles, the Mayer bond orders and the Hirshfeld charges, whose free atoms are spherical, spin-restricted Hartree–Fock ones.", "energies": "Single points on those structures in def2-TZVPD, with no counterpoise correction. ωB97M-V is the main method, and each molecule has the spin that is lowest in it. Open shells are unrestricted, and so is a singlet saddle, pair's complex or molecule with a partly filled d shell, where ωB97X-D3(BJ) finds that lower. Those states were tested for stability only in that functional, from which the others start. The d⁰ molecules of Cr, Ru and Os were tested too, unless a doubt says otherwise, but are taken as open shells only where all four functionals prefer that by 8 kJ/mol or more, since exact exchange favours it. Other singlet molecules are restricted and untested. r²SCAN has no exact exchange, and usually puts barriers too low. Spin–orbit coupling is left out, but for the levels of free O, OH and halogen atoms, which are from separate first-order PBE0 runs in our DFT code.", "CCSD(T)": "On restricted Hartree–Fock orbitals with a frozen core, in def2-TZVPP, plus MP2's change on going to def2-QZVPP. It isn't extrapolated to a complete basis. Transition metals' outer s and p shells, and the d shells of Ga to Br and In to I, are correlated in these valence bases with no counterpoise correction, which overbinds their saddles and complexes (by up to 26 kJ/mol, or 39%, in a few tests in MP2).", "thermal_terms": "Ideal gases at 1 bar, of rigid rotors with unscaled harmonic vibrations, each in one conformer. The entropy of modes under about 100 cm⁻¹ is damped by Grimme's formula. All the methods share these terms.", "rates": "Transition-state theory from the free reactants over each saddle, with Eckart's tunnelling. That is in series with their meeting, as hard spheres 5 Å across, and with the products' parting, by detailed balance with such a meeting (or for a single product, with its falling apart at kT/h). They're forward rates, in the limit of high pressure, with any complex in a steady state. An error of 10 kJ/mol changes one eightfold at 300 °C. The shared entropies' error can be tenfold too, and isn't in the spread."}, "known_errors": ["Against measurements on small molecules, ωB97M-V missed three of our five marks. Its reaction enthalpies are off by 7 kJ/mol on average (8%) in 27 cases with no transition metal, which passed, and by 20 (24%) in 14 with one, which missed. Its 16 rates of abstraction are off threefold on average, which passed. Its 12 other rates are off twentyfold, and their changes between like cases by 106%, which missed. The worst are its only two of transition metals: Ti(NMe2)4 with NH3 is ten million times too slow, for no known reason, and Fe(CO)4 with H2, which changes spin, 20,000 times too fast. Its 20 activation energies are off by 7 kJ/mol (42%), which missed. In that order CCSD(T), which lacks that Ti case, is off by 6%, 16%, elevenfold, eightfold and 21%. Four more cases have no calculated rate. Nearly all the rates are of silanes and germanes, and none is of Mo, W, Ru, Rh or Ir, nor of an exchange between centres, a silylation, an addition to an oxo or a transfer of O.", "In 47 random cases with a rate, most of them small, a separate search from other random starts gave one over ten times higher in 1 (2%), by 300,000 times, and over ten times lower in 2.", "DFT refines only the potential's lowest saddle for a stage, unless that fails. "], "molecules": {"Si(CH3)3(N(CH3)2)": {"spin": "singlet", "reacting_bonds": ["C–H 1.10 Å, order 0.96"], "charges_e": ["C -0.07"], "dipole_D": 0.31, "symmetry_number": 1}, "OH": {"spin": "doublet", "dipole_D": 1.75, "symmetry_number": 1}, "Si(CH3)3(N(CH2)(CH3))": {"spin": "doublet", "dipole_D": 1.08, "symmetry_number": 1}, "H2O": {"spin": "singlet", "reacting_bonds": ["O–H 0.96 Å, order 1.00"], "dipole_D": 2.05, "symmetry_number": 2}}, "reaction_enthalpy_at_298_K_kJ_mol": {"ωB97M-V": -112.5, "PW6B95-D3(BJ)": -114.8, "PBE0-D3(BJ)": -113.5, "r²SCAN-D4": -117.8, "CCSD(T)": -114.8, "range": "5.3 kJ/mol, 5% of their mean size", "signs": "agree"}, "of_which_zero_point_kJ_mol": -2.4, "reaction_entropy_at_298_K_J_mol_K": 15.4, "ωB97M-V_reaction_free_energy_at_1_bar_kJ_mol": {"100 °C": -118.3, "200 °C": -120.1, "300 °C": -121.9, "400 °C": -123.8}, "paths": [{"whole_spin": "doublet", "tries": 88, "path": "The lowest found. A lower one may exist.", "stages": [{"no_barrier": "On the potential the free reactants can fall together into the products' complex with no barrier. ωB97X-D3(BJ) single points at 17 places on that approach, from +3 to -126 kJ/mol over those molecules in their lowest spins, show none over 4 kJ/mol, though one between two of them wouldn't show, and that functional and basis tend to bind more than ωB97M-V does."}], "lowest_complexes_found": [{"what": "the reactants' complex", "enthalpy_over_the_free_reactants_at_298_K_kJ_mol": {"ωB97M-V": -33.7, "PW6B95-D3(BJ)": -41.8, "PBE0-D3(BJ)": -40.3, "r²SCAN-D4": -57.5, "range": "23.8 kJ/mol, 55% of their mean size", "signs": "agree"}, "entropy_at_298_K_J_mol_K": -127.9, "parting": ["C–H 1.10 Å, order 0.95"], "forming": ["O–H 2.82 Å, order 0.00"], "other_bonds_between_the_two": ["N–O 2.21 Å, order 0.33"], "charge_on_the_first_reactants_atoms_e": 0.16, "spin_on_them": 0.31}]}], "rates": {"no_saddle": "The methods enter only by the reaction's free energy, so their agreement says nothing of the rate's error.", "°C": [100, 200, 300, 400], "log10_rate_constant_cm3_per_molecule_and_s": {"hard spheres": [-9.2, -9.2, -9.1, -9.1]}, "ωB97M-V_log10_chance_per_collision": [0.0, 0.0, 0.0, 0.0], "ωB97M-V_limited_at_300_°C_by": "the reactants' meeting, so this is only a ceiling, and the need to line up can make the real rate far lower"}, "run_times": ["search over shapes, conformers and spins, with the learned potential OrbMol-v2, 4 runs (2 to 22 atoms): 9 to 74 s each on 4 vCPUs (AMD EPYC, Intel Xeon).", "ωB97X-D3(BJ) relaxations and vibrations, and single points in four functionals, in PySCF, 2 runs (21 to 22 atoms): 660 to 1,014 s each on 8 vCPUs (AMD EPYC).", "ωB97X-D3(BJ) relaxations and vibrations, and single points in four functionals, in PySCF, 2 runs (2 to 3 atoms): 7 to 18 s each on 4 vCPUs (AMD EPYC).", "search for a reaction's path, with the learned potential OrbMol-v2 (24 atoms): 611 s on 16 vCPUs (AMD EPYC).", "ωB97X-D3(BJ) single points along a path, in PySCF (24 atoms): 976 s on 8 vCPUs (AMD EPYC).", "ωB97X-D3(BJ) relaxation of a complex, its vibrations, and single points in four functionals, in PySCF (24 atoms): 2,674 s on 8 vCPUs (Intel Xeon).", "CCSD(T) in a triple-zeta basis, and MP2 in that and a quadruple-zeta one, in PySCF, 2 runs (21 to 22 atoms): 2,165 to 13,246 s each on 32 vCPUs (AMD EPYC).", "CCSD(T) in a triple-zeta basis, and MP2 in that and a quadruple-zeta one, in PySCF, 2 runs (2 to 3 atoms): 5 s each on 4 vCPUs (AMD EPYC)."]}